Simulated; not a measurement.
{"title": "Cr dissolved in Ti₂AlC", "series": ["Cr in conducting carbides, between the sites", "Cr in conducting carbides, on a metal's site", "Guests in Ti₂AlC, between the sites", "Guests in Ti₂AlC, on the Al site", "Guests in Ti₂AlC, on the Ti site"], "method": "Plane-wave PAW DFT in our DFT code, in a neutral periodic cell of the ideal crystal, of fixed size, at 0 K, with no zero-point energy or spin–orbit coupling. The learned potential PET-OMat-S 1.0 proposed starting structures, and gives none of the values. r²SCAN relaxed them with quicker settings: a 2×2×2 k-mesh, a smearing of 0.2 eV, coarser grids, larger cores for a host's late metals, and plane waves that fade out around 390 eV. r²SCAN's energies are single points at those structures, on a 6×6×5 mesh (interpolated from a coarser one) with that cutoff at 510 eV and a search for lower electronic and magnetic states, and are extrapolated from a smearing of 0.1 eV to none. PBEsol, RPBE and optB86b-vdW gave single points on the coarse mesh, with spin only where r²SCAN has moments and with those structures stretched to each one's own lattice, and take r²SCAN's correction for the mesh.", "definitions": "A solution energy is that of putting one guest atom in the crystal, and is positive where that costs energy. The guest comes from body-centred cubic Cr, begun antiferromagnetic, whose atoms' moments, in μB, are 2.5 in r²SCAN, 0.0 in PBEsol, 1.4 in RPBE and 0.8 in optB86b-vdW. A removed host atom joins its own pure element (hexagonal close-packed Ti; face-centred cubic Al; diamond), so energies for different sites aren't for one equilibrium. A relaxation volume is by how much the defect would swell the crystal at a fixed shape (which the bulk modulus also assumes), from the cell's pressure. The strain energy is roughly what that swelling would take off the solution energy, and hasn't been taken off.", "known_errors": "These solution energies haven't been checked against measurements. In tests, a final mesh 1.6 times as dense moved 9 solution energies by 0.03 eV on average (0.9% of their size, and 0.06 eV at most). Cells of twice the size moved 15 solution energies by 0.05 eV on average (1.4% of their size, and 0.19 eV at most). VASP in our DFT code's place moved 9 solution energies by 0.01 eV on average (0.3% of their size, and 0.03 eV at most).", "host": {"name": "Ti₂AlC", "structure": "layered MAX phase", "space_group": "P6_3/mmc (194)", "r²SCAN lattice constants, Å": [3.055, 3.055, 13.717], "r²SCAN bulk modulus, GPa": 147, "supercell": "128 sites, at least 12.22 Å from their images", "formation energy, eV per atom": {"r²SCAN": -0.83, "PBEsol": -0.77, "RPBE": -0.74, "optB86b-vdW": -0.77}, "r²SCAN mean Bader charges, e": {"Ti": 1.45, "Al": -0.82, "C": -2.07}}, "sites": {"on the Ti site": {"solution energy, eV": {"against pure Ti": {"r²SCAN": 1.53, "PBEsol": 1.18, "RPBE": 1.22, "optB86b-vdW": 1.22}}, "agreement": "r²SCAN, PBEsol, RPBE and optB86b-vdW put it from 1.18 to 1.53 eV, a spread of 23% of r²SCAN's value.", "in r²SCAN": {"guest's nearest atoms' distances, Å": {"C": [2.04, 2.04, 2.05]}, "guest's Bader charge, e": 0.77, "guest's Bader volume, Å³": 11.9, "guest's moment, μB": 1.77, "relaxation volume, Å³": -5.5, "guest's moment in the other methods, μB": {"PBEsol": 0.0, "RPBE": 0.47, "optB86b-vdW": 0.0}, "those distances in the perfect crystal, Å": {"C": [2.1, 2.1, 2.1]}, "guest's distance from the site, Å": 0.06, "largest move of a host atom, Å": 0.06, "strain energy of the fixed cell, eV": 0.01, "atoms around the guest (x y z from it, Å)": "C 0.00 1.74 1.07; C 1.51 -0.87 1.07; C -1.51 -0.87 1.07; Ti 1.52 0.88 2.23; Ti -1.52 0.88 2.23; Ti 0.00 -1.76 2.23; Al -1.48 0.85 -2.31; Al 1.48 0.85 -2.31; Al 0.00 -1.71 -2.31; Ti -1.52 2.64 -0.07; Ti -3.04 0.00 -0.07; Ti -1.52 -2.64 -0.07; Ti 1.52 2.64 -0.07; Ti 1.52 -2.64 -0.07; Ti 3.05 0.00 -0.07"}}, "on the Al site": {"solution energy, eV": {"against pure Al": {"r²SCAN": 1.91, "PBEsol": 2.47, "RPBE": 2.03, "optB86b-vdW": 2.35}}, "agreement": "r²SCAN, PBEsol, RPBE and optB86b-vdW put it from 1.91 to 2.47 eV, a spread of 29% of r²SCAN's value.", "in r²SCAN": {"guest's nearest atoms' distances, Å": {"Ti": [2.89, 2.89, 2.89, 2.89, 2.89, 2.89], "Al": [3.01, 3.01, 3.01, 3.01, 3.02, 3.02]}, "guest's Bader charge, e": -0.56, "guest's Bader volume, Å³": 20.5, "guest's moment, μB": 3.55, "relaxation volume, Å³": 0.9, "those distances in the perfect crystal, Å": {"Ti": [2.89, 2.89, 2.89, 2.89, 2.89, 2.89], "Al": [3.05, 3.05, 3.05, 3.05, 3.05, 3.05]}, "guest's distance from the site, Å": 0.01, "largest move of a host atom, Å": 0.04, "strain energy of the fixed cell, eV": 0.0, "atoms around the guest (x y z from it, Å)": "Ti 0.00 1.75 -2.30; Ti 0.00 1.75 2.30; Ti -1.52 -0.88 -2.30; Ti -1.52 -0.88 2.30; Ti 1.52 -0.88 -2.30; Ti 1.52 -0.88 2.30; Al -1.51 2.60 0.00; Al 1.51 2.60 0.00; Al -3.01 -0.01 0.00; Al 3.01 -0.01 0.00; Al -1.51 -2.62 0.00; Al 1.51 -2.62 0.00"}}, "added, as an interstitial": {"solution energy, eV": {"r²SCAN": 2.0, "PBEsol": 2.36, "RPBE": 2.1, "optB86b-vdW": 2.23}, "agreement": "r²SCAN, PBEsol, RPBE and optB86b-vdW put it from 2.00 to 2.36 eV, a spread of 18% of r²SCAN's value.", "in r²SCAN": {"form": "The guest lies off the sites, 1.07 Å from the nearest. Empty or shared site: Al (1.1 Å from the guest). An atom of Al lies off the sites, 2.38 Å from the guest.", "guest's nearest atoms' distances, Å": {"Al": [2.38, 2.44, 2.64, 2.82], "Ti": [2.61, 2.61, 2.95, 2.95]}, "guest's moment, μB": 3.15, "relaxation volume, Å³": 11.3, "atoms around the guest (x y z from it, Å)": "Al 1.61 -1.75 0.00; Al -1.40 2.00 0.00; Ti -1.21 -0.12 -2.31; Ti -1.21 -0.12 2.31; Al 1.99 1.74 0.00; Al -2.65 -0.97 0.00; Ti 1.89 -0.12 2.26; Ti 1.89 -0.12 -2.26; Ti 0.34 2.48 -2.25; Ti 0.34 2.48 2.25", "strain energy of the fixed cell, eV": 0.03}}}, "run_times": ["r²SCAN relaxation of the perfect supercell, in our DFT code (128 atoms): 74 s on 16 vCPUs (AMD EPYC).", "r²SCAN single points at the full cutoff, on the fine mesh with a search for lower electronic states, and on the coarse mesh, in our DFT code (128 atoms): 568 s on 32 vCPUs (Intel Xeon).", "single points in PBEsol, RPBE, optB86b-vdW, in our DFT code (128 atoms): 221 s on 8 vCPUs (AMD EPYC).", "relaxations of a reference crystal or molecule in each functional, in our DFT code, 10 runs (1 to 8 atoms): 5 to 60 s each on 8 vCPUs (AMD EPYC, Intel Xeon).", "a search for single sites' forms with the learned potential PET-OMat-S 1.0, which only proposes structures, 2 runs (128 atoms): 66 to 90 s each on 4 vCPUs (AMD EPYC).", "r²SCAN relaxations of one site, in our DFT code, 2 runs (128 atoms): 466 to 611 s each on 8 vCPUs (AMD EPYC 9755, Intel Xeon Platinum 8488C).", "r²SCAN single points at the full cutoff, on the fine mesh with a search for lower electronic states, and on the coarse mesh, in our DFT code, 8 runs (128 to 129 atoms): 35 to 46 s each on one H100.", "single points in PBEsol, RPBE, optB86b-vdW, in our DFT code, 3 runs (128 to 129 atoms): 30 to 146 s each on one H100.", "a search for forms and paths with the learned potential PET-OMat-S 1.0, which only proposes structures (129 atoms): 1,044 s on 8 vCPUs (Intel Xeon).", "a stretch of the search for the lowest path, which is many r²SCAN relaxations and elastic bands, in our DFT code (129 atoms): 1,866 s on one H100."]}